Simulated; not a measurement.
{"series": "Wet etching by water, helped by H₃PO₄, with 3 further water molecules: Si–OSiH₃, with OSiH₃ or CH₃ on the centre", "what_changes": "the number of CH₃ groups on the centre", "about": "These values are gathered from the members' own records, and the series may have further members that aren't given here. A pair of members is compared in the methods that have both. The methods disagree on it if two put it in opposite orders, each by more than any stated margin, and it's otherwise too close to tell if one is within that margin. Signs are counted likewise. A percentage is null where the mean size is within the margin. Agreement between methods doesn't show that they're right.", "quantities": [{"quantity": "the free-energy barrier at 25 °C, in kJ/mol, as the largest rise from the separate reactants, their complex or an intermediate", "methods_and_checks": ["Each cluster is a free molecule, whose name gives the bond that breaks after a dash, or as atoms 1 and 2 of its SMILES, and one step's rate isn't a film's etch rate. The functionals' values are def2-TZVPD single points by PySCF 2.15.1, in SMD water unless another continuum is named, on B3LYP-D4's structures, which a learned potential proposed, and with B3LYP-D4's vibrations. Any CCSD(T) is Psi4 1.11's DLPNO, with MP2's correction to the basis limit and ωB97M-V's solvation. The separate reactants are the cluster alone, and the etchant with its waters, each at 1 mol/L but for water, which is pure. Every method's barrier is along the path whose top is the lowest found by ωB97M-V, though it may start from a minimum beside that path, and every method's highest free energy is on that same path, which needn't be the lowest by the other methods. These calculations missed their check against measurements. ωB97M-V's barriers are 13 kJ/mol (17%) off on average for molecules in water, and order 49 of 53 clearly different pairs rightly, but its differences are about as far off as the measured ones are large. Against films' etch rates it's 27 kJ/mol (30%) off for Si, Ge and their compounds, and 44 (54%) too low for metals' oxides. It orders only 24 of 35 clear pairs of films rightly, and wrongly makes nitride faster than silica in dilute HF, and Ge slower than Si in H₂O₂.", "Water's own path also runs in such a bath, so a barrier above water's doesn't mean that this etchant slows the step."], "members": [{"member": "Si(OSiH₃)₃–OSiH₃", "note": "Direct.", "ωB97M-V": 99.3, "PBE0-D3(BJ)": 90.5, "r²SCAN-D4": 83.0, "LC-ωPBE-D3(BJ)": 87.7, "ωB97M-V in C-PCM": 106.5}, {"member": "Si(OSiH₃)₂(CH₃)–OSiH₃", "note": "Associative.", "ωB97M-V": 105.6, "PBE0-D3(BJ)": 106.6, "r²SCAN-D4": 104.0, "LC-ωPBE-D3(BJ)": 101.6, "ωB97M-V in C-PCM": 117.5}, {"member": "Si(OSiH₃)(CH₃)₂–OSiH₃", "note": "Direct.", "ωB97M-V": 102.8, "PBE0-D3(BJ)": 102.5, "r²SCAN-D4": 99.9, "LC-ωPBE-D3(BJ)": 97.9, "ωB97M-V in C-PCM": 112.9}, {"member": "Si(CH₃)₃–OSiH₃", "note": "Direct.", "ωB97M-V": 99.6, "PBE0-D3(BJ)": 102.2, "r²SCAN-D4": 101.8, "LC-ωPBE-D3(BJ)": 100.4, "ωB97M-V in C-PCM": 110.5}], "agreement": {"margin": 4.0, "all methods": {"on_each_member's_sign": {"agree": 4, "disagree": 0}, "on_each_pair's_order": {"agree": 1, "disagree": 0, "too_close_to_tell": 5}}, "PBE0-D3(BJ) against ωB97M-V": {"on_each_member's_sign": {"agree": 4, "disagree": 0}, "on_each_pair's_order": {"agree": 2, "disagree": 0, "too_close_to_tell": 4}, "mean_difference": -1.37, "mean_absolute_difference_as_percent_of_the_mean_size": 3.1, "mean_absolute_difference_in_changes_between_members_as_percent_of_their_mean_size": null}, "r²SCAN-D4 against ωB97M-V": {"on_each_member's_sign": {"agree": 4, "disagree": 0}, "on_each_pair's_order": {"agree": 1, "disagree": 0, "too_close_to_tell": 5}, "mean_difference": -4.65, "mean_absolute_difference_as_percent_of_the_mean_size": 5.6, "mean_absolute_difference_in_changes_between_members_as_percent_of_their_mean_size": null}, "LC-ωPBE-D3(BJ) against ωB97M-V": {"on_each_member's_sign": {"agree": 4, "disagree": 0}, "on_each_pair's_order": {"agree": 1, "disagree": 0, "too_close_to_tell": 5}, "mean_difference": -4.92, "mean_absolute_difference_as_percent_of_the_mean_size": 5.2, "mean_absolute_difference_in_changes_between_members_as_percent_of_their_mean_size": null}, "ωB97M-V in C-PCM against ωB97M-V": {"on_each_member's_sign": {"agree": 4, "disagree": 0}, "on_each_pair's_order": {"agree": 2, "disagree": 0, "too_close_to_tell": 4}, "mean_difference": 10.0, "mean_absolute_difference_as_percent_of_the_mean_size": 9.8, "mean_absolute_difference_in_changes_between_members_as_percent_of_their_mean_size": null}}}, {"quantity": "the path's highest free energy above the separate reactants at 25 °C, in kJ/mol", "methods_and_checks": ["Each cluster is a free molecule, whose name gives the bond that breaks after a dash, or as atoms 1 and 2 of its SMILES, and one step's rate isn't a film's etch rate. The functionals' values are def2-TZVPD single points by PySCF 2.15.1, in SMD water unless another continuum is named, on B3LYP-D4's structures, which a learned potential proposed, and with B3LYP-D4's vibrations. Any CCSD(T) is Psi4 1.11's DLPNO, with MP2's correction to the basis limit and ωB97M-V's solvation. The separate reactants are the cluster alone, and the etchant with its waters, each at 1 mol/L but for water, which is pure. Every method's barrier is along the path whose top is the lowest found by ωB97M-V, though it may start from a minimum beside that path, and every method's highest free energy is on that same path, which needn't be the lowest by the other methods. These calculations missed their check against measurements. ωB97M-V's barriers are 13 kJ/mol (17%) off on average for molecules in water, and order 49 of 53 clearly different pairs rightly, but its differences are about as far off as the measured ones are large. Against films' etch rates it's 27 kJ/mol (30%) off for Si, Ge and their compounds, and 44 (54%) too low for metals' oxides. It orders only 24 of 35 clear pairs of films rightly, and wrongly makes nitride faster than silica in dilute HF, and Ge slower than Si in H₂O₂.", "Water's own path also runs in such a bath, so a barrier above water's doesn't mean that this etchant slows the step."], "members": [{"member": "Si(OSiH₃)₃–OSiH₃", "ωB97M-V": 99.3, "PBE0-D3(BJ)": 90.5, "r²SCAN-D4": 83.0, "LC-ωPBE-D3(BJ)": 87.7, "ωB97M-V in C-PCM": 106.5}, {"member": "Si(OSiH₃)₂(CH₃)–OSiH₃", "ωB97M-V": 105.6, "PBE0-D3(BJ)": 106.6, "r²SCAN-D4": 104.0, "LC-ωPBE-D3(BJ)": 101.6, "ωB97M-V in C-PCM": 117.5}, {"member": "Si(OSiH₃)(CH₃)₂–OSiH₃", "ωB97M-V": 102.8, "PBE0-D3(BJ)": 102.5, "r²SCAN-D4": 99.9, "LC-ωPBE-D3(BJ)": 97.9, "ωB97M-V in C-PCM": 112.9}, {"member": "Si(CH₃)₃–OSiH₃", "ωB97M-V": 99.6, "PBE0-D3(BJ)": 102.2, "r²SCAN-D4": 101.8, "LC-ωPBE-D3(BJ)": 100.4, "ωB97M-V in C-PCM": 110.5}], "agreement": {"margin": 4.0, "all methods": {"on_each_member's_sign": {"agree": 4, "disagree": 0}, "on_each_pair's_order": {"agree": 1, "disagree": 0, "too_close_to_tell": 5}}, "PBE0-D3(BJ) against ωB97M-V": {"on_each_member's_sign": {"agree": 4, "disagree": 0}, "on_each_pair's_order": {"agree": 2, "disagree": 0, "too_close_to_tell": 4}, "mean_difference": -1.37, "mean_absolute_difference_as_percent_of_the_mean_size": 3.1, "mean_absolute_difference_in_changes_between_members_as_percent_of_their_mean_size": null}, "r²SCAN-D4 against ωB97M-V": {"on_each_member's_sign": {"agree": 4, "disagree": 0}, "on_each_pair's_order": {"agree": 1, "disagree": 0, "too_close_to_tell": 5}, "mean_difference": -4.65, "mean_absolute_difference_as_percent_of_the_mean_size": 5.6, "mean_absolute_difference_in_changes_between_members_as_percent_of_their_mean_size": null}, "LC-ωPBE-D3(BJ) against ωB97M-V": {"on_each_member's_sign": {"agree": 4, "disagree": 0}, "on_each_pair's_order": {"agree": 1, "disagree": 0, "too_close_to_tell": 5}, "mean_difference": -4.92, "mean_absolute_difference_as_percent_of_the_mean_size": 5.2, "mean_absolute_difference_in_changes_between_members_as_percent_of_their_mean_size": null}, "ωB97M-V in C-PCM against ωB97M-V": {"on_each_member's_sign": {"agree": 4, "disagree": 0}, "on_each_pair's_order": {"agree": 2, "disagree": 0, "too_close_to_tell": 4}, "mean_difference": 10.0, "mean_absolute_difference_as_percent_of_the_mean_size": 9.8, "mean_absolute_difference_in_changes_between_members_as_percent_of_their_mean_size": null}}}]}